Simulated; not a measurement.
{"formula": "Mn12P5", "space_group": "I4/m", "property": "Bader charges", "method": {"name": "r²SCAN, with Bader's analysis of the density", "program": "our DFT code", "known_error": "In our tests on over 100 crystals, our DFT code's and VASP's mean charges of an element differed by 0.01 e in the median, and by about 0.3 e at most, in perchlorates, where our DFT code's match a calculation with all the electrons."}, "notes": ["Sites are numbered by element in the order of the structure's list, and are given only where an element's atoms differ by 0.05 e or more.", "A Bader charge is not an oxidation state: in a salt it's usually smaller, and in an alloy it also counts how the atoms share the space.", "Our own script averages the atoms' charges, and gives any maximum of the density on a bond between two like atoms of a non-metal or metalloid to those atoms.", "Electrons between the atoms, as in an electride, count as an atom's unless the density has a maximum there.", "The remaining notes are on the crystal's structure and ground state.", "r²SCAN can give a metal moments that are too large, or that the real one lacks, and can choose the wrong order.", "r²SCAN's large moments on Mn made several metals' volumes over 5% too large in our tests."], "values": {"mean_charges_e": {"Mn": 0.51, "P": -1.23}, "charges_of_unlike_sites_e": {"Mn1": 0.67, "Mn2": 0.44, "P1": -1.12, "P2": -1.26}, "mean_basin_volumes_Å3": {"Mn": 10.8, "P": 16.0}}, "structure": {"cell": {"a": 8.997, "c": 5.168}, "sites": [["Mn", "8h", 0.0636, 0.3601, 0], ["Mn", "16i", 0.1166, 0.8172, 0.2462], ["P", "2a", 0, 0, 0], ["P", "8h", 0.198, 0.5871, 0]], "relaxed_in": "r²SCAN", "starting_structure": "a guess, made by putting other elements into another crystal's structure, and relaxing or resizing it with learned potentials"}, "ground_state": {"method": "r²SCAN", "program": "our DFT code", "energy_above_hull_meV_per_atom": 56, "magnetic_order": "ferrimagnetic"}, "run_times": {"this_property": ["Our DFT code, r²SCAN single point with Bader charges (17 atoms, 500 k-points, spin-polarised): 72 s on 16 vCPUs (Intel Xeon)."]}}